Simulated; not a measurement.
{"material": "P6₃/mcm Ti₅Si₃(10-11) on R3c Ag₃AsSe₃(11-20)", "family": "metals on semiconductors and insulators", "design": {"substrate": "Ag3AsSe3", "film": "Ti5Si3", "fit": 1}, "method": "One abrupt interface between two stoichiometric slabs in vacuum, at 0 K, with the film strained to the substrate. Each crystal was relaxed beforehand in r²SCAN+rVV10 in VASP. The learned potential PET-MAD ranked its faces and endings, and with D3 chose the arrangement, and but for a ferromagnet set the film's thinning and inner displacements and each slab's far face, which DFT holds as they are. r²SCAN+rVV10 in our DFT code (PAW, 480 eV, dipole correction) relaxed up to 6 Å on each side of the interface, and the same atoms of each slab alone, for up to three pairs of endings. The values are those of the pair with the highest work of separation less what its two cuts cost in the potential. Band edges are those of the unstrained bulk crystals in HSE06, plus any spin–orbit shift from r²SCAN in VASP, lined up by the atoms' potentials in each slab's middle, and followed to the interface along any field there.", "check_against_measurements": {"summary": "The barriers were compared with published measurements on 249 pairs, whatever face was measured and with a pair's two barriers related by its measured gap, and were 0.45 eV off for electrons and 0.53 for holes (root mean square), with the largest misses on wide gaps. Their differences between two substrates under one metal beat predicting none, though for electrons only narrowly without the gaps of over 5 eV, but those between two metals on one substrate didn't: they were 0.44 eV off against 0.38, though 70% of those measured at 0.2 eV or more had the right sign. The works were compared with those of 62 pairs, mostly from liquid drops on ceramics or glass and then raised by 28% (the median by which the solid metals' calculated surface energies exceed their liquids' measured surface tensions), and were 0.76 J/m² too high on average, most of all on nitrides, SiC and diamond, and their differences were worse than predicting none (1.04 against 0.54 J/m²). The dipole is unchecked. Where two metals' barriers were calculated to differ by 0.65 eV or more, the measured difference was typically a third of that, so a ranking of metals is the calculation's, and may not hold in real contacts. The 25 electron barriers that were calculated at 0.6 eV or less, with 1.5 eV or more for holes, were 0.5 eV too low on average. About a fifth of the library was added after this comparison: most of its magnets, ordered alloys and semimetals, every crystal of over 24 atoms, and those with Pr, Nd or a noble gas. Eleven electron barriers with those metals, seven of them Cr's, were then 0.77 eV off, or 0.43 without Cr on BN, which was 2.2 eV too low. Three more were stopped unfinished.", "properties": {"electron barrier": {"bar": "missed, with an error in a change of substrate of 0.63 eV, against a bar of 0.40 and 1.31 for predicting no change", "least_change_taken_as_resolved": "0.65 eV"}, "hole barrier": {"bar": "missed, with an error in a change of substrate of 0.80 eV, against a bar of 0.40 and 1.71 for predicting no change", "least_change_taken_as_resolved": "0.8 eV"}}, "failed": {"a barrier's change between two metals on one substrate": "an error of 0.44 eV, against a bar of 0.40 and 0.38 for predicting no change", "work of separation": "an error in a change of 1.04 J/m², against a bar of 0.45 and 0.54 for predicting no change"}}, "warnings": ["Nothing tests whether the two crystals would react, or whether this interface could be grown. Other faces, endings or oxygen contents can give very different values."], "caution": "Some of these results are doubtful; see the notes after them.", "substrate": {"formula": "Ag3AsSe3", "space_group": "R3c", "lattice_lengths_A": [11.353, 11.353, 8.671], "face": "(11-20)", "cells_in_the_ending": 1, "outer_planes_before_relaxing": "Ag, AgSe₂ at 0.6 Å, Ag at 1.3 Å, As₂Se at 2.4 Å", "hse06_gap_eV": 1.35, "spin_orbit_coupling_included": true, "bare_ionisation_energy_eV": 5.14, "bare_electron_affinity_eV": 3.8}, "film": {"formula": "Ti5Si3", "space_group": "P6_3/mcm", "lattice_lengths_A": [7.44, 7.44, 5.104], "face": "(10-11)", "cells_in_the_ending": 1, "outer_planes_before_relaxing": "Ti₂, TiSi at 0.6 Å, TiSi at 1.0 Å, TiSi at 1.4 Å", "bare_work_function_eV": 3.43}, "fit": "1 cell of Ti₅Si₃(10-11) on 1 of Ag₃AsSe₃(11-20), with [1-210] along [1-10-1], in 56.8 Å² and 104 atoms; the film is strained by −3.1% and −4.1% in the plane and +2.5% along its normal", "values": {"electron_barrier_eV": 1.01, "hole_barrier_eV": 0.34, "work_of_separation_J_per_m2": 2.93, "shortest_distance_across_A": 2.41, "interface_dipole_eV": -1.37}, "standard_errors": {}, "definitions": {"electron_barrier_eV": "The substrate's conduction edge less the Fermi level.", "hole_barrier_eV": "The Fermi level less the substrate's valence edge.", "work_of_separation_J_per_m2": "The energy to part the interface into two relaxed slabs, with the film still strained.", "shortest_distance_across_A": "The shortest distance between an atom of the substrate and one of the film.", "interface_dipole_eV": "How far joining raises the film's levels against the substrate's, from where a common vacuum level puts them."}, "search": ["the learned potential PET-MAD, with D3's dispersion, relaxed 48 placings of 3 pairs of endings, and has a work of separation of 3.12 J/m² for this one", "Ag₃AsSe₃ ends, before relaxing and in one cell of its face, in Ag, AgSe₂ at 0.6 Å, Ag at 1.3 Å, As₂Se at 2.4 Å", "Ti₅Si₃ ends, before relaxing and in one cell of its face, in Ti₂, TiSi at 0.6 Å, TiSi at 1.0 Å, TiSi at 1.4 Å"], "other_endings": ["in the same DFT with Ti₅Si₃ ending in Ti, TiSi at 0.6 Å, TiSi at 1.0 Å, TiSi at 1.4 Å, which ranks 0.39 J/m² behind: electron barrier 1.27 eV, hole barrier 0.08 eV, dipole −1.52 eV and work of separation 2.51 J/m²", "in the same DFT with Ti₅Si₃ ending in TiSi, TiSi at 0.4 Å, TiSi at 0.8 Å, Ti₂ at 1.4 Å, which ranks 0.58 J/m² behind: electron barrier 0.76 eV, hole barrier 0.59 eV, dipole −0.88 eV and work of separation 2.35 J/m²"], "bonding": "shortest distance across 2.41 Å (Ti–Se, the film's atom first); contacts within 1.17 times their covalent radii and 0.7 Å of both atoms' shortest: Ti–Se 17.6 per nm² at 2.41–2.83 Å, Ti–As 1.8 per nm² at 2.59 Å, Si–Ag 5.3 per nm² at 2.63–2.98 Å, Ti–Ag 12.3 per nm² at 2.70–3.32 Å", "structure": {"cell_A": [[7.164, 0.0, 0.0], [3.498, 7.934, 0.0], [0.0, 0.0, 48.0]], "symbols": "Ag Ag Se Se Ag Se As As Se Ag Se Se Ag Ag Ag Ag Se Se Ag Se As As Se Ag Se Se Ag Ag Ag Ag Se Se Ag Se As As Se Ag Se Se Ag Ag Ag Ag Se Se Ag Se As As Se Ag Se Se Ag Ag Si Ti Ti Si Ti Si Ti Ti Si Ti Ti Si Ti Si Ti Ti Si Ti Ti Si Ti Si Ti Ti Si Ti Ti Si Ti Si Ti Ti Si Ti Ti Si Ti Si Ti Ti Si Ti Ti Si Ti Si Ti Ti", "substrate_atoms": 56, "positions_from_the_learned_potential_A": [[4.04, 6.66, 7.72], [0.71, 1.5, 8.04], [4.01, 4.01, 7.61], [2.59, 0.18, 7.03], [1.89, 3.82, 9.1], [8.77, 6.75, 8.96], [5.47, 4.71, 9.35], [3.81, 0.77, 9.03], [6.84, 2.76, 9.93], [3.54, 7.65, 10.47], [3.93, 4.34, 11.2], [2.56, 0.07, 11.05], [8.42, 5.85, 11.39], [1.86, 2.37, 11.99], [5.14, 2.39, 12.51], [5.19, 5.53, 13.03], [6.27, 0.18, 13.1], [7.72, 4.27, 13.29], [7.32, 7.74, 13.83], [3.59, 2.94, 14.83], [0.41, 0.92, 15.01], [2.16, 4.89, 15.01], [5.34, 6.9, 15.2], [5.58, 3.78, 16.2], [5.97, 0.31, 16.74], [8.02, 4.14, 16.93], [3.44, 1.56, 17.0], [6.89, 6.36, 17.52], [3.31, 6.36, 18.19], [7.02, 1.56, 18.71], [4.44, 4.14, 18.78], [2.39, 0.31, 18.96], [1.99, 3.78, 19.5], [8.92, 6.9, 20.5], [5.74, 4.89, 20.69], [3.99, 0.92, 20.69], [7.17, 2.94, 20.88], [3.74, 7.74, 21.88], [4.14, 4.27, 22.42], [2.69, 0.18, 22.61], [8.77, 5.53, 22.68], [1.56, 2.39, 23.2], [4.87, 2.16, 23.49], [6.13, 5.5, 23.71], [6.03, 0.2, 24.47], [8.39, 4.34, 24.94], [7.72, 6.8, 25.91], [3.73, 1.12, 27.52], [0.83, 0.9, 25.6], [4.13, 3.52, 27.25], [4.96, 6.57, 25.89], [6.13, 3.42, 25.69], [9.63, 6.72, 28.82], [7.75, 1.5, 28.69], [5.92, 6.45, 28.29], [6.43, 3.76, 28.48], [4.19, 2.72, 40.78], [2.84, 4.93, 40.97], [4.54, 7.15, 40.4], [9.19, 7.25, 40.49], [6.46, 1.76, 40.4], [7.7, 3.93, 40.2], [5.41, 4.63, 39.52], [3.66, 0.47, 39.47], [1.33, 1.19, 38.9], [2.63, 3.38, 38.92], [7.98, 5.77, 38.53], [3.41, 5.77, 38.54], [6.29, 0.26, 38.17], [4.91, 2.39, 38.29], [7.21, 3.06, 37.61], [5.36, 6.93, 37.47], [7.66, 7.64, 36.87], [2.8, 1.85, 36.87], [4.58, 4.22, 36.52], [1.97, 4.23, 36.51], [9.87, 6.62, 36.15], [0.58, 0.84, 36.12], [7.18, 5.4, 35.44], [5.43, 1.55, 35.55], [4.87, 6.13, 34.88], [2.72, 0.35, 34.79], [8.03, 2.7, 34.42], [3.48, 2.74, 34.49], [2.67, 5.1, 34.13], [8.45, 7.23, 34.09], [5.41, 3.89, 33.42], [0.1, 0.02, 33.48], [7.71, 4.61, 32.81], [6.29, 6.72, 32.82], [4.63, 1.21, 32.5], [2.04, 1.14, 32.31], [2.73, 3.54, 32.09], [4.11, 5.69, 32.03], [8.96, 6.47, 31.43], [7.25, 2.37, 31.33], [4.9, 3.09, 30.91], [6.27, 5.23, 30.74], [4.38, 7.6, 30.44], [6.94, 7.7, 30.54], [2.75, 2.09, 29.75], [8.49, 4.29, 30.07], [5.38, 1.06, 29.38], [3.75, 4.78, 29.45]], "relaxed_positions_A": [[4.04, 6.66, 7.72], [0.71, 1.5, 8.04], [4.01, 4.01, 7.61], [2.59, 0.18, 7.03], [1.89, 3.82, 9.1], [8.77, 6.75, 8.96], [5.47, 4.71, 9.35], [3.81, 0.77, 9.03], [6.84, 2.76, 9.93], [3.54, 7.65, 10.47], [3.93, 4.34, 11.2], [2.56, 0.07, 11.05], [8.42, 5.85, 11.39], [1.86, 2.37, 11.99], [5.14, 2.39, 12.51], [5.19, 5.53, 13.03], [6.27, 0.18, 13.1], [7.72, 4.27, 13.29], [7.32, 7.74, 13.83], [3.59, 2.94, 14.83], [0.41, 0.92, 15.01], [2.16, 4.89, 15.01], [5.34, 6.9, 15.2], [5.58, 3.78, 16.2], [5.97, 0.31, 16.74], [8.02, 4.14, 16.93], [3.44, 1.56, 17.0], [6.89, 6.36, 17.52], [3.31, 6.36, 18.19], [7.02, 1.56, 18.71], [4.44, 4.14, 18.78], [2.39, 0.31, 18.96], [1.99, 3.78, 19.5], [8.92, 6.9, 20.5], [5.74, 4.89, 20.69], [3.99, 0.92, 20.69], [7.17, 2.94, 20.88], [3.74, 7.74, 21.88], [4.14, 4.27, 22.42], [2.69, 0.18, 22.61], [8.77, 5.53, 22.68], [1.56, 2.39, 23.2], [4.79, 2.17, 23.58], [6.14, 5.5, 23.72], [6.0, 0.18, 24.42], [8.45, 4.35, 24.93], [7.66, 6.82, 25.85], [3.72, 1.16, 27.46], [0.79, 0.85, 25.62], [4.15, 3.54, 27.21], [4.95, 6.53, 25.94], [6.19, 3.42, 25.68], [9.65, 6.72, 28.88], [7.73, 1.49, 28.74], [5.95, 6.54, 28.33], [6.44, 3.78, 28.49], [4.18, 2.7, 40.83], [2.84, 4.91, 41.02], [4.54, 7.13, 40.46], [9.18, 7.23, 40.55], [6.46, 1.74, 40.46], [7.7, 3.9, 40.26], [5.4, 4.61, 39.58], [3.66, 0.45, 39.52], [1.32, 1.17, 38.95], [2.62, 3.35, 38.97], [7.98, 5.75, 38.59], [3.41, 5.74, 38.59], [6.28, 0.23, 38.22], [4.91, 2.36, 38.34], [7.2, 3.04, 37.66], [5.35, 6.9, 37.52], [7.65, 7.61, 36.93], [2.8, 1.83, 36.92], [4.58, 4.2, 36.58], [1.96, 4.2, 36.56], [9.87, 6.6, 36.21], [0.58, 0.81, 36.18], [7.18, 5.38, 35.49], [5.42, 1.53, 35.6], [4.87, 6.11, 34.93], [2.72, 0.34, 34.84], [8.03, 2.68, 34.47], [3.48, 2.72, 34.54], [2.67, 5.08, 34.16], [8.44, 7.22, 34.14], [5.4, 3.88, 33.47], [0.09, -0.01, 33.51], [7.7, 4.59, 32.85], [6.3, 6.71, 32.86], [4.63, 1.2, 32.55], [2.04, 1.13, 32.35], [2.71, 3.54, 32.11], [4.12, 5.66, 32.05], [8.96, 6.47, 31.49], [7.23, 2.36, 31.38], [4.89, 3.07, 30.93], [6.3, 5.22, 30.76], [4.38, 7.59, 30.49], [6.93, 7.7, 30.6], [2.74, 2.07, 29.77], [8.5, 4.28, 30.05], [5.33, 1.08, 29.35], [3.79, 4.77, 29.45]], "largest_force_eV_per_A": 0.026}, "notes_on_the_results": {"known_limit": "The crystals have begun to react or mix, which the values include, where atoms have lost at least half of their shortest bonds to their own crystal and are bonded to the other: 1 As of Ag₃AsSe₃ (from Se to Ti), 1 Se of Ag₃AsSe₃ (from As to Ti), 1 Se of Ag₃AsSe₃ (from Ag to Ti) and 1 Ag of Ag₃AsSe₃ (from Se to Si). Against measurements of liquid metals on crystals with a gap, this method's works of separation did worse than predicting no change. They are those of ideal, clean faces, and can be many times the measured ones, above all on diamond, SiC and nitrides. Where a line on other endings gives only their values, their warnings weren't printed. Such an ending may have a field, charge in its bands, next to no gap or rearranged atoms, as about half of those in a test of junctions did.", "warnings": ["The interface has rearranged, moving an atom of Ag in Ag₃AsSe₃ by 3.1 Å. The work includes that, and another search could end elsewhere."]}, "run_times": ["structure search with the learned potential PET-MAD and D3 (104 atoms): 418 s on 16 vCPUs (AMD EPYC).", "r²SCAN+rVV10 potentials and edges of a bulk crystal in our DFT code (14 atoms): 8 s on 16 vCPUs (AMD EPYC).", "HSE06 band edges of a bulk crystal in our DFT code (14 atoms): 40 s on 16 vCPUs (AMD EPYC).", "r²SCAN+rVV10 relaxation of a slab in our DFT code, 7 runs (48 to 104 atoms): 57 to 735 s each on 16 vCPUs (AMD EPYC, Intel Xeon).", "r²SCAN+rVV10 single point of a slab in our DFT code, 7 runs (48 to 104 atoms): 48 to 759 s each on 16 vCPUs (AMD EPYC, Intel Xeon)."]}